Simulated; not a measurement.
{"formula": "La2AgIn7", "space_group": "P4mm", "property": "Bader charges", "method": {"name": "r²SCAN, with Bader's analysis of the density", "program": "our DFT code", "known_error": "In our tests on over 100 crystals, our DFT code's and VASP's mean charges of an element differed by 0.01 e in the median, and by about 0.3 e at most, in perchlorates, where our DFT code's match a calculation with all the electrons."}, "notes": ["Sites are numbered by element in the order of the structure's list, and are given only where an element's atoms differ by 0.05 e or more.", "A Bader charge is not an oxidation state: in a salt it's usually smaller, and in an alloy it also counts how the atoms share the space.", "Our own script averages the atoms' charges, and gives any maximum of the density on a bond between two like atoms of a non-metal or metalloid to those atoms.", "Electrons between the atoms, as in an electride, count as an atom's unless the density has a maximum there."], "values": {"mean_charges_e": {"La": 1.46, "Ag": -0.75, "In": -0.31}, "charges_of_unlike_sites_e": {"La1": 1.43, "La2": 1.49, "In1": -0.38, "In2": -0.56, "In3": -0.48, "In4": -0.13, "In5": -0.26}, "mean_basin_volumes_Å3": {"La": 27.1, "Ag": 24.4, "In": 26.9}}, "structure": {"cell": {"a": 4.739, "c": 11.901}, "sites": [["La", "1a", 0, 0, 0], ["La", "1b", 0.5, 0.5, 0.4936], ["Ag", "1a", 0, 0, 0.3753], ["In", "1a", 0, 0, 0.5957], ["In", "1b", 0.5, 0.5, 0.1106], ["In", "1b", 0.5, 0.5, 0.8824], ["In", "2c", 0.5, 0, 0.2556], ["In", "2c", 0.5, 0, 0.7417]], "relaxed_in": "r²SCAN", "starting_structure": "a guess, made by putting other elements into a known structure and scaling its cell"}, "ground_state": {"method": "r²SCAN", "program": "our DFT code", "energy_above_hull_meV_per_atom": 64, "magnetic_order": "none"}, "run_times": {"this_property": ["Our DFT code, r²SCAN single point with Bader charges (10 atoms, 384 k-points): 46 s on 4 vCPUs (AMD EPYC)."]}}